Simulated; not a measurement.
{"property": "binding of a point defect to a dislocation", "host": "Nb", "host_structure": "bcc", "dislocation": "1/2⟨111⟩ screw dislocation", "burgers_vector": "1/2⟨111⟩, 2.83 Å long", "line": "⟨111⟩", "defect": "Ta in place of Nb", "series": ["Substitutes for Nb, and its vacancy, at the 1/2⟨111⟩ screw dislocation in Nb, by defect", "Ta in place of Nb at the dislocations of Nb, by dislocation", "Substitutional Ta at the 1/2⟨111⟩ screw dislocation in bcc elements, by host"], "definition": "The defect's energy in the perfect crystal less that at its best place found at the core, each over the same cell without it, so that a positive value means attraction. The defect is defined by the atoms added and removed, and may take any shape.", "cell": "A periodic cell of 405 atoms, 8.5 Å long along the line, has two straight dislocations of opposite sign. Each lies 20 Å from the nearest other, and the cell was strained to cancel its mean normal stresses across the line, which leaves shear stresses of up to 0.1 GPa. One dislocation takes the defect.", "method": "Plane-wave PAW DFT in our DFT code, at 0 K, with no vibrations or spin–orbit coupling. Every run has a cutoff of 330 eV (the middle of its fade, and below the program's default for many elements) and Gaussian smearing of 0.25 eV. PBEsol relaxed the structures, at its own lattice. The values in r²SCAN and RPBE are single points on those, scaled to each one's own volume. Each supercell's energy follows our DFT code's search for lower electronic states, magnetic ones included. The reference is a perfect supercell of 216 atoms with the same length along the line. Forces are under 0.02 eV/Å, with the atoms over 11 Å across the line from the defect held, on a 1×1×2 k-mesh that is shifted by a quarter step. Half-shifted meshes of 2×2×7 and 3×3×7 in the two cells, run from the same moments with no new search, change PBEsol's binding by +0.01 eV, which is added to each method's value. They also decide between places within 0.08 eV.", "search": "At the core the learned potential PET-MAD made 31 relaxations, from unlike sites and from random leaps. DFT relaxed 6 structures: the lowest of those and some sites picked for their strain or bonding. The perfect crystal was searched likewise, with 1 in DFT.", "known_errors": "This kind of calculation narrowly missed its check against measurements. r²SCAN gave 9 of 13 bindings within a factor of 1.5 (median error 18%), while H in Al, N in Fe, O in Ta and Ag in Al were 36 to 70% too weak. Differences between like cases had 13 of 16 signs right, but a median error of 53%, where 50% was allowed. That covers only the hosts Al, Fe, Ni, Cu, Ag, Ta and W. In a test with embedded-atom potentials, this cell bound a vacancy 1% more strongly in W and 7% more strongly in Fe than a cell over twice as wide. In 5 DFT repeats, a line at least half as long again changed the binding by 0.015 eV (3%) on average. In 11 random cases, a search twice as wide and from another seed changed none by over 0.03 eV (3%). On nine bindings in Al, Cu, Mo and W, eight of them in smaller cells, r²SCAN in VASP differed by 0.012 eV (2%) on average, and by at most 0.035 eV (9%). On 27 in Al, Nb and Ta it differed by 0.029 eV (4%) on average, and most for Fe, whose moments differed too: by 0.12 eV (14%) in Ta, and by 0.23 eV in Nb, where our DFT code found no binding. In 58 tests of r²SCAN, PBEsol and RPBE on small cells, these settings gave forces within 0.5% of those at 600 eV with the default cores.", "doubts": ["Some of these results are doubtful; see the notes after them."], "binding_energy_eV": {"PBEsol": 0.0, "r²SCAN": -0.01, "RPBE": 0.0}, "agreement": "At least one is within 0.03 eV of zero, so the sign is unsure. They span 0.01 eV, or 300% of their mean size.", "by_place": {"about": "PBEsol's binding at each unlike place that it relaxed, on the relaxations' mesh, plus the finer meshes' change of the best place's binding. So the other rows can be 0.1 eV off.", "columns": ["x from the core's middle (Å)", "y", "the clean site's volume (% over the crystal's)", "nearest atoms", "binding (eV)"], "rows": [[-5.3, -2.9, 0.3, "14 Nb at 2.77–3.34 Å", 0.0], [9.7, -9.7, 0.1, "14 Nb at 2.82–3.27 Å", 0.0, "between the dislocations"], [-3.9, -0.6, 0.8, "13 Nb at 2.74–3.37 Å", -0.01], [1.5, 8.8, -0.6, "14 Nb at 2.75–3.32 Å", -0.01], [-1.2, -0.6, 2.8, "12 Nb at 2.75–3.31 Å", -0.01], [-2.6, 1.8, 0.8, "12 Nb at 2.76–3.30 Å", -0.03]]}, "structures_in_PBEsol": {"about": "Of the main states. Atoms are given in Å from the guest, with z along the line, and at the core y normal to {110}. The crystal's nearest neighbours are 2.83 Å apart. A Löwdin charge depends on its basis, and suits only a comparison of the two places.", "clean_core": {"atoms_unlike_the_crystal's_by_common_neighbour_analysis_in_2.83_ang_of_line": {"other": 3}}, "at_the_core": {"ang_from_the_core's_middle": 6.0, "clean_site's_Voronoi_volume_percent_over_the_crystal's": 0.3, "nearest_atoms": "14 Nb at 2.77–3.34 Å", "ang_off_its_site": 0.0, "host_atoms_that_moved_over_0.3_bonds": 0, "Lowdin_charge_e": 0.09, "moment_added_to_the_cell_muB": 0.0, "atoms": ["Ta 0.00 0.00 0.00", "Nb -1.28 2.34 0.78", "Nb 1.35 -2.30 -0.78", "Nb 0.00 0.00 -2.84", "Nb 0.00 0.00 2.84", "Nb -1.39 -2.27 1.01", "Nb -2.70 0.06 -1.00", "Nb 1.41 2.28 -1.10", "Nb 2.72 -0.02 1.11", "Nb 1.40 2.27 1.73", "Nb 2.71 -0.03 -1.72", "Nb -1.38 -2.26 -1.82", "Nb -2.69 0.06 1.82", "Nb 1.33 -2.28 2.05", "Nb -1.27 2.31 -2.05"]}, "in_the_perfect_crystal": {"nearest_atoms": "14 Nb at 2.84–3.26 Å", "ang_off_its_site": 0.0, "host_atoms_that_moved_over_0.3_bonds": 0, "Lowdin_charge_e": 0.08, "moment_added_to_the_cell_muB": 0.0, "atoms": ["Ta 0.00 0.00 0.00", "Nb 0.00 0.00 -2.84", "Nb 0.00 0.00 2.84", "Nb -2.68 0.00 -0.95", "Nb -1.34 -2.32 0.95", "Nb 2.68 0.00 0.95", "Nb 1.34 -2.32 -0.95", "Nb -1.34 2.32 0.95", "Nb 1.34 2.32 -0.95", "Nb 2.66 0.00 -1.88", "Nb -2.66 0.00 1.88", "Nb -1.33 -2.30 -1.88", "Nb 1.33 -2.30 1.88", "Nb -1.33 2.30 -1.88", "Nb 1.33 2.30 1.88"]}}, "notes_on_the_results": {"doubts": ["The defect is hardly bound or is repelled, so the value is only that of the best place tried, 6 Å from the core's middle, and would tend to zero farther out."]}, "run_times": ["PBEsol relaxation of the host alone in the dipole's cell, with a search for lower electronic states, in our DFT code (405 atoms): 86 s on one H200.", "a search of a defect's sites and shapes, with the learned potential PET-MAD, 2 runs (216 to 405 atoms): 81 to 82 s each on 16 vCPUs (AMD EPYC).", "PBEsol relaxation of the defect in the dipole's cell, with a search for lower electronic states, in our DFT code, 6 runs (405 atoms): 77 to 92 s each on one H100.", "PBEsol single point of the host alone in the dipole's cell, on a finer mesh, in our DFT code (405 atoms): 27 s on one H200.", "PBEsol single point of the defect in the dipole's cell, on a finer mesh, in our DFT code, 3 runs (405 atoms): 31 to 33 s each on one H100.", "r²SCAN single point of the defect in the dipole's cell, with a search for lower electronic states, in our DFT code (405 atoms): 126 s on one H100.", "r²SCAN single point of the host alone in the dipole's cell, with a search for lower electronic states, in our DFT code (405 atoms): 124 s on one H100.", "RPBE single point of the defect in the dipole's cell, with a search for lower electronic states, in our DFT code (405 atoms): 74 s on one H100.", "RPBE single point of the host alone in the dipole's cell, with a search for lower electronic states, in our DFT code (405 atoms): 76 s on one H200.", "PBEsol relaxation of the host alone in the perfect supercell, with a search for lower electronic states, in our DFT code (216 atoms): 707 s on 16 vCPUs (AMD EPYC).", "PBEsol relaxation of the defect in the perfect supercell, with a search for lower electronic states, in our DFT code (216 atoms): 38 s on one H100.", "PBEsol single point of the host alone in the perfect supercell, on a finer mesh, in our DFT code (216 atoms): 22 s on one H200.", "PBEsol single point of the defect in the perfect supercell, on a finer mesh, in our DFT code (216 atoms): 24 s on one H100.", "r²SCAN single point of the defect in the perfect supercell, with a search for lower electronic states, in our DFT code (216 atoms): 47 s on one H100.", "r²SCAN single point of the host alone in the perfect supercell, with a search for lower electronic states, in our DFT code (216 atoms): 1,597 s on 16 vCPUs (AMD EPYC).", "RPBE single point of the defect in the perfect supercell, with a search for lower electronic states, in our DFT code (216 atoms): 27 s on one H100.", "RPBE single point of the host alone in the perfect supercell, with a search for lower electronic states, in our DFT code (216 atoms): 891 s on 16 vCPUs (AMD EPYC)."]}